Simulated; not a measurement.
{"series": "On amorphous SiO₂ with 1.4 free OH per nm², MF₅ hands one F to one Si atom, while the rest of it bonds to an O atom", "what_changes": "the central atom M", "about": "These values are gathered from the members' own records, and the series may have further members that aren't given here. A pair of members is compared in the methods that have both. The methods disagree on it if two put it in opposite orders, each by more than any stated margin, and it's otherwise too close to tell if one is within that margin. Signs are counted likewise. A percentage is null where the mean size is within the margin. Agreement between methods doesn't show that they're right.", "quantities": [{"quantity": "the barrier from the lowest earlier minimum on the surface to the saddle, in eV", "methods_and_checks": ["A model of a step in thermal atomic layer etching. Materials and reagents are varied systematically, so this pair needn't be a known or workable etch. A star marks what is bound to the surface. Each gas is the one written molecule, though some would condense or form dimers, as those of Al and Ga do strongly. Plane-wave PAW DFT on slabs in the DFT code, with no zero-point terms. A learned potential proposed the structures, r²SCAN+rVV10 converged them, and any other method is a single point on those. This sort of step hasn't been checked against measurements on surfaces. RPBE has no dispersion term, so can put a state that dispersion binds, as it does a large adsorbed molecule, far too high. The methods' agreement is therefore also counted without it. A search with twice the effort and another seed led DFT to a highest saddle or a product over 0.1 eV lower in 8 of 28 repeated cases (by up to 1.19 eV), and to another sort of outcome in 3. On bare oxides alone, it found a lower one in 4 of 7. Products in which the halogen has also taken the site of one of the surface's O weren't sought, so the series leave out the few that turned up. "], "members": [{"member": "Nb", "note": "O* + NbF₅ → O–NbF₄* + F*. Nb goes to a bridging O of the same Si atom. A learned potential found a saddle 0.6 eV lower, which doesn't lead to the named product. The reacting Si is in a strained three-membered ring, so it's probably more reactive than most of a silica surface. It's on the prepared surface, which can rebuild to a lower form. Its own record lists a doubt.", "r²SCAN+rVV10": 1.14, "HSE06-D3(BJ)": 1.15, "rev-vdW-DF2": 1.11, "RPBE": 0.94, "ωB97M-V": 1.24}, {"member": "P", "note": "O* + PF₅ → O–PF₄* + F*. P goes to a bridging O of the same Si atom. The P–O bond forms before the path's start. A rough scan in DFT found no higher saddle on the way into that adduct. The reacting Si is in a strained three-membered ring, so it's probably more reactive than most of a silica surface. It's on the prepared surface, which can rebuild to a lower form. Its own record lists a doubt.", "r²SCAN+rVV10": 0.39, "HSE06-D3(BJ)": 0.43, "rev-vdW-DF2": 0.43, "RPBE": 0.56, "ωB97M-V": 0.41}, {"member": "Ta", "note": "O* + TaF₅ → O–TaF₄* + F*. Ta goes to a terminal O of the same Si atom. A learned potential found a saddle 0.5 eV lower, which doesn't lead to the named product. The Ta–O bond is already made at the path's start, and its forming may have a barrier. DFT also followed a path whose top lies 0.51 eV lower. No path was converged up to one of its minima, so a higher saddle may lie there. Other bonds have also changed by the path's end. The reacting Si is in a strained three-membered ring, so it's probably more reactive than most of a silica surface. It's on the prepared surface, which can rebuild to a lower form. Its own record lists a doubt. It counts from the gas bound at another site.", "r²SCAN+rVV10": 1.1, "HSE06-D3(BJ)": 1.14, "rev-vdW-DF2": 1.04, "RPBE": 1.28, "ωB97M-V": 1.11}], "agreement": {"margin": 0.03, "all methods but RPBE": {"on_each_member's_sign": {"agree": 3, "disagree": 0}, "on_each_pair's_order": {"agree": 2, "disagree": 0, "too_close_to_tell": 1}}, "all methods": {"on_each_member's_sign": {"agree": 3, "disagree": 0}, "on_each_pair's_order": {"agree": 2, "disagree": 1}}, "HSE06-D3(BJ) against r²SCAN+rVV10": {"on_each_member's_sign": {"agree": 3, "disagree": 0}, "on_each_pair's_order": {"agree": 2, "disagree": 0, "too_close_to_tell": 1}, "mean_difference": 0.03, "mean_absolute_difference_as_percent_of_the_mean_size": 3.4, "mean_absolute_difference_in_changes_between_members_as_percent_of_their_mean_size": 4.0}, "rev-vdW-DF2 against r²SCAN+rVV10": {"on_each_member's_sign": {"agree": 3, "disagree": 0}, "on_each_pair's_order": {"agree": 3, "disagree": 0}, "mean_difference": -0.0167, "mean_absolute_difference_as_percent_of_the_mean_size": 4.9, "mean_absolute_difference_in_changes_between_members_as_percent_of_their_mean_size": 13.3}, "ωB97M-V against r²SCAN+rVV10": {"on_each_member's_sign": {"agree": 3, "disagree": 0}, "on_each_pair's_order": {"agree": 3, "disagree": 0}, "mean_difference": 0.0433, "mean_absolute_difference_as_percent_of_the_mean_size": 4.9, "mean_absolute_difference_in_changes_between_members_as_percent_of_their_mean_size": 12.0}, "RPBE against r²SCAN+rVV10": {"on_each_member's_sign": {"agree": 3, "disagree": 0}, "on_each_pair's_order": {"agree": 2, "disagree": 1}, "mean_difference": 0.05, "mean_absolute_difference_as_percent_of_the_mean_size": 20.9, "mean_absolute_difference_in_changes_between_members_as_percent_of_their_mean_size": 50.7}}}, {"quantity": "the largest rise on the whole way from the reactants to the products, any desorption included, in eV", "methods_and_checks": ["A model of a step in thermal atomic layer etching. Materials and reagents are varied systematically, so this pair needn't be a known or workable etch. A star marks what is bound to the surface. Each gas is the one written molecule, though some would condense or form dimers, as those of Al and Ga do strongly. Plane-wave PAW DFT on slabs in the DFT code, with no zero-point terms. A learned potential proposed the structures, r²SCAN+rVV10 converged them, and any other method is a single point on those. This sort of step hasn't been checked against measurements on surfaces. RPBE has no dispersion term, so can put a state that dispersion binds, as it does a large adsorbed molecule, far too high. The methods' agreement is therefore also counted without it. A search with twice the effort and another seed led DFT to a highest saddle or a product over 0.1 eV lower in 8 of 28 repeated cases (by up to 1.19 eV), and to another sort of outcome in 3. On bare oxides alone, it found a lower one in 4 of 7. Products in which the halogen has also taken the site of one of the surface's O weren't sought, so the series leave out the few that turned up. "], "members": [{"member": "Nb", "note": "O* + NbF₅ → O–NbF₄* + F*. Nb goes to a bridging O of the same Si atom. A learned potential found a saddle 0.6 eV lower, which doesn't lead to the named product. The reacting Si is in a strained three-membered ring, so it's probably more reactive than most of a silica surface. It's on the prepared surface, which can rebuild to a lower form. Its own record lists a doubt.", "r²SCAN+rVV10": 1.14, "HSE06-D3(BJ)": 1.15, "rev-vdW-DF2": 1.11, "RPBE": 1.35, "ωB97M-V": 1.24}, {"member": "P", "note": "O* + PF₅ → O–PF₄* + F*. P goes to a bridging O of the same Si atom. The P–O bond forms before the path's start. A rough scan in DFT found no higher saddle on the way into that adduct. The reacting Si is in a strained three-membered ring, so it's probably more reactive than most of a silica surface. It's on the prepared surface, which can rebuild to a lower form. Its own record lists a doubt.", "r²SCAN+rVV10": 0.39, "HSE06-D3(BJ)": 0.43, "rev-vdW-DF2": 0.43, "RPBE": 0.87, "ωB97M-V": 0.41}, {"member": "Ta", "note": "O* + TaF₅ → O–TaF₄* + F*. Ta goes to a terminal O of the same Si atom. A learned potential found a saddle 0.5 eV lower, which doesn't lead to the named product. The Ta–O bond is already made at the path's start, and its forming may have a barrier. DFT also followed a path whose top lies 0.51 eV lower. No path was converged up to one of its minima, so a higher saddle may lie there. Other bonds have also changed by the path's end. The reacting Si is in a strained three-membered ring, so it's probably more reactive than most of a silica surface. It's on the prepared surface, which can rebuild to a lower form. Its own record lists a doubt. It counts from the gas bound at another site.", "r²SCAN+rVV10": 1.1, "HSE06-D3(BJ)": 1.14, "rev-vdW-DF2": 1.04, "RPBE": 1.28, "ωB97M-V": 1.11}], "agreement": {"margin": 0.03, "all methods but RPBE": {"on_each_member's_sign": {"agree": 3, "disagree": 0}, "on_each_pair's_order": {"agree": 2, "disagree": 0, "too_close_to_tell": 1}}, "all methods": {"on_each_member's_sign": {"agree": 3, "disagree": 0}, "on_each_pair's_order": {"agree": 2, "disagree": 0, "too_close_to_tell": 1}}, "HSE06-D3(BJ) against r²SCAN+rVV10": {"on_each_member's_sign": {"agree": 3, "disagree": 0}, "on_each_pair's_order": {"agree": 2, "disagree": 0, "too_close_to_tell": 1}, "mean_difference": 0.03, "mean_absolute_difference_as_percent_of_the_mean_size": 3.4, "mean_absolute_difference_in_changes_between_members_as_percent_of_their_mean_size": 4.0}, "rev-vdW-DF2 against r²SCAN+rVV10": {"on_each_member's_sign": {"agree": 3, "disagree": 0}, "on_each_pair's_order": {"agree": 3, "disagree": 0}, "mean_difference": -0.0167, "mean_absolute_difference_as_percent_of_the_mean_size": 4.9, "mean_absolute_difference_in_changes_between_members_as_percent_of_their_mean_size": 13.3}, "ωB97M-V against r²SCAN+rVV10": {"on_each_member's_sign": {"agree": 3, "disagree": 0}, "on_each_pair's_order": {"agree": 3, "disagree": 0}, "mean_difference": 0.0433, "mean_absolute_difference_as_percent_of_the_mean_size": 4.9, "mean_absolute_difference_in_changes_between_members_as_percent_of_their_mean_size": 12.0}, "RPBE against r²SCAN+rVV10": {"on_each_member's_sign": {"agree": 3, "disagree": 0}, "on_each_pair's_order": {"agree": 3, "disagree": 0}, "mean_difference": 0.29, "mean_absolute_difference_as_percent_of_the_mean_size": 33.1, "mean_absolute_difference_in_changes_between_members_as_percent_of_their_mean_size": 40.0}}}, {"quantity": "the saddle's energy from the gas, in eV", "methods_and_checks": ["A model of a step in thermal atomic layer etching. Materials and reagents are varied systematically, so this pair needn't be a known or workable etch. A star marks what is bound to the surface. Each gas is the one written molecule, though some would condense or form dimers, as those of Al and Ga do strongly. Plane-wave PAW DFT on slabs in the DFT code, with no zero-point terms. A learned potential proposed the structures, r²SCAN+rVV10 converged them, and any other method is a single point on those. This sort of step hasn't been checked against measurements on surfaces. RPBE has no dispersion term, so can put a state that dispersion binds, as it does a large adsorbed molecule, far too high. The methods' agreement is therefore also counted without it. A search with twice the effort and another seed led DFT to a highest saddle or a product over 0.1 eV lower in 8 of 28 repeated cases (by up to 1.19 eV), and to another sort of outcome in 3. On bare oxides alone, it found a lower one in 4 of 7. Products in which the halogen has also taken the site of one of the surface's O weren't sought, so the series leave out the few that turned up. "], "members": [{"member": "Nb", "note": "O* + NbF₅ → O–NbF₄* + F*. Nb goes to a bridging O of the same Si atom. A learned potential found a saddle 0.6 eV lower, which doesn't lead to the named product. The reacting Si is in a strained three-membered ring, so it's probably more reactive than most of a silica surface. It's on the prepared surface, which can rebuild to a lower form. Its own record lists a doubt.", "r²SCAN+rVV10": -0.09, "HSE06-D3(BJ)": 0.12, "rev-vdW-DF2": 0.26, "RPBE": 1.35, "ωB97M-V": 0.02}, {"member": "P", "note": "O* + PF₅ → O–PF₄* + F*. P goes to a bridging O of the same Si atom. The P–O bond forms before the path's start. A rough scan in DFT found no higher saddle on the way into that adduct. The reacting Si is in a strained three-membered ring, so it's probably more reactive than most of a silica surface. It's on the prepared surface, which can rebuild to a lower form. Its own record lists a doubt.", "r²SCAN+rVV10": -0.23, "HSE06-D3(BJ)": -0.1, "rev-vdW-DF2": -0.01, "RPBE": 0.87, "ωB97M-V": -0.17}, {"member": "Ta", "note": "O* + TaF₅ → O–TaF₄* + F*. Ta goes to a terminal O of the same Si atom. A learned potential found a saddle 0.5 eV lower, which doesn't lead to the named product. The Ta–O bond is already made at the path's start, and its forming may have a barrier. DFT also followed a path whose top lies 0.51 eV lower. No path was converged up to one of its minima, so a higher saddle may lie there. Other bonds have also changed by the path's end. The reacting Si is in a strained three-membered ring, so it's probably more reactive than most of a silica surface. It's on the prepared surface, which can rebuild to a lower form. Its own record lists a doubt.", "r²SCAN+rVV10": -0.27, "HSE06-D3(BJ)": -0.17, "rev-vdW-DF2": -0.04, "RPBE": 1.09, "ωB97M-V": -0.25}], "agreement": {"margin": 0.03, "all methods but RPBE": {"on_each_member's_sign": {"agree": 1, "disagree": 1, "too_close_to_tell": 1}, "on_each_pair's_order": {"agree": 2, "disagree": 0, "too_close_to_tell": 1}}, "all methods": {"on_each_member's_sign": {"agree": 0, "disagree": 3}, "on_each_pair's_order": {"agree": 2, "disagree": 1}}, "HSE06-D3(BJ) against r²SCAN+rVV10": {"on_each_member's_sign": {"agree": 2, "disagree": 1}, "on_each_pair's_order": {"agree": 3, "disagree": 0}, "mean_difference": 0.147, "mean_absolute_difference_as_percent_of_the_mean_size": 74.6, "mean_absolute_difference_in_changes_between_members_as_percent_of_their_mean_size": 61.1}, "rev-vdW-DF2 against r²SCAN+rVV10": {"on_each_member's_sign": {"agree": 1, "disagree": 1, "too_close_to_tell": 1}, "on_each_pair's_order": {"agree": 2, "disagree": 0, "too_close_to_tell": 1}, "mean_difference": 0.267, "mean_absolute_difference_as_percent_of_the_mean_size": 135.6, "mean_absolute_difference_in_changes_between_members_as_percent_of_their_mean_size": 72.2}, "ωB97M-V against r²SCAN+rVV10": {"on_each_member's_sign": {"agree": 2, "disagree": 0, "too_close_to_tell": 1}, "on_each_pair's_order": {"agree": 3, "disagree": 0}, "mean_difference": 0.0633, "mean_absolute_difference_as_percent_of_the_mean_size": 32.2, "mean_absolute_difference_in_changes_between_members_as_percent_of_their_mean_size": 50.0}, "RPBE against r²SCAN+rVV10": {"on_each_member's_sign": {"agree": 0, "disagree": 3}, "on_each_pair's_order": {"agree": 2, "disagree": 1}, "mean_difference": 1.3, "mean_absolute_difference_as_percent_of_the_mean_size": 661.0, "mean_absolute_difference_in_changes_between_members_as_percent_of_their_mean_size": 188.9}}}, {"quantity": "the adsorption energy, in eV", "methods_and_checks": ["A model of a step in thermal atomic layer etching. Materials and reagents are varied systematically, so this pair needn't be a known or workable etch. A star marks what is bound to the surface. Each gas is the one written molecule, though some would condense or form dimers, as those of Al and Ga do strongly. Plane-wave PAW DFT on slabs in the DFT code, with no zero-point terms. A learned potential proposed the structures, r²SCAN+rVV10 converged them, and any other method is a single point on those. This sort of step hasn't been checked against measurements on surfaces. RPBE has no dispersion term, so can put a state that dispersion binds, as it does a large adsorbed molecule, far too high. The methods' agreement is therefore also counted without it. A search with twice the effort and another seed led DFT to a highest saddle or a product over 0.1 eV lower in 8 of 28 repeated cases (by up to 1.19 eV), and to another sort of outcome in 3. On bare oxides alone, it found a lower one in 4 of 7. Products in which the halogen has also taken the site of one of the surface's O weren't sought, so the series leave out the few that turned up. "], "members": [{"member": "Nb", "note": "O* + NbF₅ → O–NbF₄* + F*. The gas is bound as an adduct, by its Nb to the surface's O. The reacting Si is in a strained three-membered ring, so it's probably more reactive than most of a silica surface. It's on the prepared surface, which can rebuild to a lower form. Its own record lists a doubt.", "r²SCAN+rVV10": -1.23, "HSE06-D3(BJ)": -1.03, "rev-vdW-DF2": -0.85, "RPBE": 0.41, "ωB97M-V": -1.22}, {"member": "P", "note": "O* + PF₅ → O–PF₄* + F*. The gas is bound as an adduct, by its P to the surface's O. The reacting Si is in a strained three-membered ring, so it's probably more reactive than most of a silica surface. It's on the prepared surface, which can rebuild to a lower form. Its own record lists a doubt.", "r²SCAN+rVV10": -0.62, "HSE06-D3(BJ)": -0.53, "rev-vdW-DF2": -0.44, "RPBE": 0.31, "ωB97M-V": -0.58}, {"member": "Ta", "note": "O* + TaF₅ → O–TaF₄* + F*. The gas is bound as an adduct, by its Ta to the surface's O. The reacting Si is in a strained three-membered ring, so it's probably more reactive than most of a silica surface. It's on the prepared surface, which can rebuild to a lower form. Its own record lists a doubt.", "r²SCAN+rVV10": -1.36, "HSE06-D3(BJ)": -1.3, "rev-vdW-DF2": -1.08, "RPBE": -0.19, "ωB97M-V": -1.36}], "agreement": {"margin": 0.03, "all methods but RPBE": {"on_each_member's_sign": {"agree": 3, "disagree": 0}, "on_each_pair's_order": {"agree": 3, "disagree": 0}}, "all methods": {"on_each_member's_sign": {"agree": 1, "disagree": 2}, "on_each_pair's_order": {"agree": 2, "disagree": 1}}, "HSE06-D3(BJ) against r²SCAN+rVV10": {"on_each_member's_sign": {"agree": 3, "disagree": 0}, "on_each_pair's_order": {"agree": 3, "disagree": 0}, "mean_difference": 0.117, "mean_absolute_difference_as_percent_of_the_mean_size": 10.9, "mean_absolute_difference_in_changes_between_members_as_percent_of_their_mean_size": 18.9}, "rev-vdW-DF2 against r²SCAN+rVV10": {"on_each_member's_sign": {"agree": 3, "disagree": 0}, "on_each_pair's_order": {"agree": 3, "disagree": 0}, "mean_difference": 0.28, "mean_absolute_difference_as_percent_of_the_mean_size": 26.2, "mean_absolute_difference_in_changes_between_members_as_percent_of_their_mean_size": 27.0}, "ωB97M-V against r²SCAN+rVV10": {"on_each_member's_sign": {"agree": 3, "disagree": 0}, "on_each_pair's_order": {"agree": 3, "disagree": 0}, "mean_difference": 0.0167, "mean_absolute_difference_as_percent_of_the_mean_size": 1.6, "mean_absolute_difference_in_changes_between_members_as_percent_of_their_mean_size": 5.4}, "RPBE against r²SCAN+rVV10": {"on_each_member's_sign": {"agree": 1, "disagree": 2}, "on_each_pair's_order": {"agree": 2, "disagree": 1}, "mean_difference": 1.25, "mean_absolute_difference_as_percent_of_the_mean_size": 116.5, "mean_absolute_difference_in_changes_between_members_as_percent_of_their_mean_size": 95.9}}}, {"quantity": "the reaction energy, in eV", "methods_and_checks": ["A model of a step in thermal atomic layer etching. Materials and reagents are varied systematically, so this pair needn't be a known or workable etch. A star marks what is bound to the surface. Each gas is the one written molecule, though some would condense or form dimers, as those of Al and Ga do strongly. Plane-wave PAW DFT on slabs in the DFT code, with no zero-point terms. A learned potential proposed the structures, r²SCAN+rVV10 converged them, and any other method is a single point on those. This sort of step hasn't been checked against measurements on surfaces. RPBE has no dispersion term, so can put a state that dispersion binds, as it does a large adsorbed molecule, far too high. The methods' agreement is therefore also counted without it. A search with twice the effort and another seed led DFT to a highest saddle or a product over 0.1 eV lower in 8 of 28 repeated cases (by up to 1.19 eV), and to another sort of outcome in 3. On bare oxides alone, it found a lower one in 4 of 7. Products in which the halogen has also taken the site of one of the surface's O weren't sought, so the series leave out the few that turned up. "], "members": [{"member": "Nb", "note": "O* + NbF₅ → O–NbF₄* + F*. The reacting Si is in a strained three-membered ring, so it's probably more reactive than most of a silica surface. It's on the prepared surface, which can rebuild to a lower form. It's to the lowest product that was found, and not the path's own. Its own record lists a doubt.", "r²SCAN+rVV10": -2.42, "HSE06-D3(BJ)": -2.36, "rev-vdW-DF2": -1.98, "RPBE": -1.14, "ωB97M-V": -2.35}, {"member": "P", "note": "O* + PF₅ → O–PF₄* + F*. The reacting Si is in a strained three-membered ring, so it's probably more reactive than most of a silica surface. It's on the prepared surface, which can rebuild to a lower form. It's to the product of this one path. Its own record lists a doubt.", "r²SCAN+rVV10": -2.18, "HSE06-D3(BJ)": -2.13, "rev-vdW-DF2": -1.84, "RPBE": -0.91, "ωB97M-V": -2.11}, {"member": "Ta", "note": "O* + TaF₅ → O–TaF₄* + F*. The reacting Si is in a strained three-membered ring, so it's probably more reactive than most of a silica surface. It's on the prepared surface, which can rebuild to a lower form. It's to the lowest product that was found, and not the path's own. Its own record lists a doubt.", "r²SCAN+rVV10": -2.51, "HSE06-D3(BJ)": -2.45, "rev-vdW-DF2": -2.06, "RPBE": -1.23, "ωB97M-V": -2.46}], "agreement": {"margin": 0.03, "all methods but RPBE": {"on_each_member's_sign": {"agree": 3, "disagree": 0}, "on_each_pair's_order": {"agree": 3, "disagree": 0}}, "all methods": {"on_each_member's_sign": {"agree": 3, "disagree": 0}, "on_each_pair's_order": {"agree": 3, "disagree": 0}}, "HSE06-D3(BJ) against r²SCAN+rVV10": {"on_each_member's_sign": {"agree": 3, "disagree": 0}, "on_each_pair's_order": {"agree": 3, "disagree": 0}, "mean_difference": 0.0567, "mean_absolute_difference_as_percent_of_the_mean_size": 2.4, "mean_absolute_difference_in_changes_between_members_as_percent_of_their_mean_size": 3.0}, "rev-vdW-DF2 against r²SCAN+rVV10": {"on_each_member's_sign": {"agree": 3, "disagree": 0}, "on_each_pair's_order": {"agree": 3, "disagree": 0}, "mean_difference": 0.41, "mean_absolute_difference_as_percent_of_the_mean_size": 17.3, "mean_absolute_difference_in_changes_between_members_as_percent_of_their_mean_size": 33.3}, "ωB97M-V against r²SCAN+rVV10": {"on_each_member's_sign": {"agree": 3, "disagree": 0}, "on_each_pair's_order": {"agree": 3, "disagree": 0}, "mean_difference": 0.0633, "mean_absolute_difference_as_percent_of_the_mean_size": 2.7, "mean_absolute_difference_in_changes_between_members_as_percent_of_their_mean_size": 6.1}, "RPBE against r²SCAN+rVV10": {"on_each_member's_sign": {"agree": 3, "disagree": 0}, "on_each_pair's_order": {"agree": 3, "disagree": 0}, "mean_difference": 1.28, "mean_absolute_difference_as_percent_of_the_mean_size": 53.9, "mean_absolute_difference_in_changes_between_members_as_percent_of_their_mean_size": 3.0}}}]}